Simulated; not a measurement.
{"formula": "Bi3ZrNbO9", "space_group": "P2_1", "property": "Bader charges", "method": {"name": "r²SCAN, with Bader's analysis of the density", "program": "our DFT code", "known_error": "In our tests on over 100 crystals, our DFT code's and VASP's mean charges of an element differed by 0.01 e in the median, and by about 0.3 e at most, in perchlorates, where our DFT code's match a calculation with all the electrons."}, "notes": ["Sites are numbered by element in the order of the structure's list, and are given only where an element's atoms differ by 0.05 e or more.", "A Bader charge is not an oxidation state: in a salt it's usually smaller, and in an alloy it also counts how the atoms share the space.", "Our own script averages the atoms' charges, and gives any maximum of the density on a bond between two like atoms of a non-metal or metalloid to those atoms.", "The values leave out spin–orbit coupling.", "The remaining notes are on the crystal's structure and ground state.", "With spin–orbit coupling a gap in r²SCAN is usually too narrow, so it needn't be nearer the real one than the gap without."], "values": {"mean_charges_e": {"Bi": 1.98, "Zr": 2.66, "Nb": 2.83, "O": -1.27}, "charges_of_unlike_sites_e": {"O1": -1.18, "O2": -1.28, "O3": -1.31, "O4": -1.23, "O5": -1.23, "O6": -1.3, "O7": -1.32, "O8": -1.3, "O9": -1.27}, "mean_basin_volumes_Å3": {"Bi": 18.7, "Zr": 10.4, "Nb": 9.4, "O": 13.8}}, "structure": {"cell": {"a": 5.5, "b": 5.569, "c": 13.308, "beta": 101.78}, "sites": [["Bi", "2a", 0.0132, 0, 0.095], ["Bi", "2a", 0.2584, 0.0152, 0.4969], ["Bi", "2a", 0.4248, 0.9689, 0.9002], ["Zr", "2a", 0.3341, 0.5731, 0.6727], ["Nb", "2a", 0.161, 0.5743, 0.3253], ["O", "2a", 0.0227, 0.5733, 0.1883], ["O", "2a", 0.0187, 0.8117, 0.6253], ["O", "2a", 0.0905, 0.2978, 0.6253], ["O", "2a", 0.2269, 0.7754, 0.9984], ["O", "2a", 0.2618, 0.2717, 1.0003], ["O", "2a", 0.3358, 0.6021, 0.8212], ["O", "2a", 0.338, 0.618, 0.5023], ["O", "2a", 0.3464, 0.89, 0.332], ["O", "2a", 0.467, 0.4039, 0.3306]], "relaxed_in": "r²SCAN", "starting_structure": "a guess, made by putting other elements into another crystal's structure, and relaxing or resizing it with learned potentials"}, "ground_state": {"method": "r²SCAN", "program": "our DFT code", "energy_above_hull_meV_per_atom": 5, "magnetic_order": "none"}, "notes_on_the_results": {"notes": ["The remaining notes are on the crystal's structure and ground state.", "Without spin–orbit coupling, a wide gap in r²SCAN of an oxide of Bi is typically within about 10% of the measured edge of absorption."]}, "run_times": {"this_property": ["Our DFT code, r²SCAN single point with Bader charges (28 atoms, 112 k-points): 31 s on 16 vCPUs (AMD EPYC)."]}}